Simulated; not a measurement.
{"series": "Adsorption of the compounds MCl4 on Si₀.₅Ge₀.₅(100)-(2×1), with one H on each dimer atom", "what_changes": "the central atom M", "about": "These values are gathered from the members' own records, and the series may have further members that aren't given here. A pair of members is compared in the methods that have both. The methods disagree on it if two put it in opposite orders, each by more than any stated margin, and it's otherwise too close to tell if one is within that margin. Signs are counted likewise. A percentage is null where the mean size is within the margin. Agreement between methods doesn't show that they're right.", "quantities": [{"quantity": "adsorption energy, in eV", "methods_and_checks": ["Plane-wave PAW DFT, with one adsorbate in a periodic slab's cell. A learned potential proposed the poses, r²SCAN+rVV10 relaxed the best, and the other functionals took its lowest structure, which they relaxed again on metals and left as it was elsewhere, so another form may be lower in them. Each value is for the lowest structure found in which the adsorbate stays whole, counted from the clean slab and the free adsorbate, and is negative for binding. A member that reacted in every start, or in effect in its lowest structure, is missing. Reactions weren't searched for and no barrier was calculated, so a member with no remark on a lower product may be only metastable too. Members can also differ in their cell, as each one's coverage shows, and unlike surfaces in their slab's thickness and in how fully they're ended."], "members": [{"member": "SiCl4", "note": "0.8 per nm²; no bond to the surface; its class is unchecked against measurements", "r²SCAN+rVV10": -0.32, "rev-vdW-DF2": -0.3, "RPBE-D3": -0.31, "HSE06-D3": -0.49, "ωB97M-V": -0.43}, {"member": "TiCl4", "note": "0.8 per nm²; no bond to the surface; its class is unchecked against measurements", "r²SCAN+rVV10": -0.4, "rev-vdW-DF2": -0.35, "RPBE-D3": -0.45, "HSE06-D3": -0.61, "ωB97M-V": -0.5}, {"member": "GeCl4", "note": "0.8 per nm²; no bond to the surface; the search also met a lower product of a reaction, at -0.97 eV in r²SCAN+rVV10; its class is unchecked against measurements", "r²SCAN+rVV10": -0.35, "rev-vdW-DF2": -0.32, "RPBE-D3": -0.33, "HSE06-D3": -0.52, "ωB97M-V": -0.47}, {"member": "ZrCl4", "note": "0.8 per nm²; Zr bonded to the surface's H at 2.35 Å; its class is unchecked against measurements", "r²SCAN+rVV10": -0.52, "rev-vdW-DF2": -0.46, "RPBE-D3": -0.5, "HSE06-D3": -0.77, "ωB97M-V": -0.65}, {"member": "HfCl4", "note": "0.8 per nm²; Hf bonded to the surface's H at 2.31 Å; its class is unchecked against measurements", "r²SCAN+rVV10": -0.51, "rev-vdW-DF2": -0.45, "RPBE-D3": -0.48, "HSE06-D3": -0.75, "ωB97M-V": -0.63}], "agreement": {"margin": 0.05, "all methods": {"on_each_member's_sign": {"agree": 5, "disagree": 0}, "on_each_pair's_order": {"agree": 4, "disagree": 0, "too_close_to_tell": 6}}, "rev-vdW-DF2 against r²SCAN+rVV10": {"on_each_member's_sign": {"agree": 5, "disagree": 0}, "on_each_pair's_order": {"agree": 6, "disagree": 0, "too_close_to_tell": 4}, "mean_difference": 0.044, "mean_absolute_difference_as_percent_of_the_mean_size": 10.5, "mean_absolute_difference_in_changes_between_members_as_percent_of_their_mean_size": 19.6}, "RPBE-D3 against r²SCAN+rVV10": {"on_each_member's_sign": {"agree": 5, "disagree": 0}, "on_each_pair's_order": {"agree": 5, "disagree": 0, "too_close_to_tell": 5}, "mean_difference": 0.006, "mean_absolute_difference_as_percent_of_the_mean_size": 6.2, "mean_absolute_difference_in_changes_between_members_as_percent_of_their_mean_size": 30.4}, "HSE06-D3 against r²SCAN+rVV10": {"on_each_member's_sign": {"agree": 5, "disagree": 0}, "on_each_pair's_order": {"agree": 7, "disagree": 0, "too_close_to_tell": 3}, "mean_difference": -0.208, "mean_absolute_difference_as_percent_of_the_mean_size": 49.5, "mean_absolute_difference_in_changes_between_members_as_percent_of_their_mean_size": 41.1}, "ωB97M-V against r²SCAN+rVV10": {"on_each_member's_sign": {"agree": 5, "disagree": 0}, "on_each_pair's_order": {"agree": 7, "disagree": 0, "too_close_to_tell": 3}, "mean_difference": -0.116, "mean_absolute_difference_as_percent_of_the_mean_size": 27.6, "mean_absolute_difference_in_changes_between_members_as_percent_of_their_mean_size": 12.5}}}]}